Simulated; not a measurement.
{"formula": "Ag2ZnGeSe4", "space_group": "I-4", "property": "effective masses", "method": {"name": "r²SCAN without spin–orbit coupling or phonons, as the bare bands' conductivity masses, averaged over each edge's carriers at 300 K", "program": "The DFT code and BoltzTraP2 26.3.1"}, "notes": ["A carrier's mass is the harmonic mean over directions.", "The distance to the next band is the least at one k-point, among the states within 0.1 eV of the edge.", "The remaining notes are on the crystal's structure and ground state.", "r²SCAN puts Cu's and Ag's filled d levels too high, so such a compound's gap is typically 0.6 to 1.1 eV too narrow, and can close."], "caution": "Some of these results are doubtful; see the notes after them.", "structure": {"cell": {"a": 6.007, "c": 11.011}, "sites": [["Ag", "2a", 0, 0, 0], ["Ag", "2c", 0, 0.5, 0.25], ["Zn", "2b", 0, 0, 0.5], ["Ge", "2d", 0, 0.5, 0.75], ["Se", "8g", 0.2171, 0.2576, 0.6261]], "relaxed_in": "r²SCAN", "starting_structure": "a guess, made by putting other elements into another crystal's structure, and relaxing or resizing it with learned potentials"}, "values": {"electron_mass_mₑ": 0.11, "electron_masses_by_direction_mₑ": {"in the ab plane": 0.11, "along c": 0.098}, "electron_density_of_states_mass_mₑ": 0.1, "effective_density_of_conduction_states_at_300_K_per_cm3": 8e+17, "conduction_bottom_at": "Γ", "distance_to_the_next_conduction_band_eV": 1.86, "hole_mass_mₑ": 0.59, "hole_masses_by_direction_mₑ": {"in the ab plane": 0.83, "along c": 0.38}, "hole_density_of_states_mass_mₑ": 0.73, "effective_density_of_valence_states_at_300_K_per_cm3": 1.6e+19, "valence_top_at": "Γ", "distance_to_the_next_valence_band_eV": 0.15}, "ground_state": {"method": "r²SCAN", "program": "dft", "energy_above_hull_meV_per_atom": 0, "magnetic_order": "none"}, "notes_on_the_results": {"notes": ["The gap of these bands, 0.68 eV, is well under HSE06's with spin–orbit coupling, 1.22, so a light band's mass is probably too light."], "on_the_method": {"known_error": "These bands' gap is far from HSE06's, which our tests don't cover, and a light band's mass can then be off by a factor of two or more."}}, "run_times": {"this_property": ["r²SCAN single point with band energies (8 atoms, 5×5×5 k-mesh, bands at 39 k-points): 19 s on 4 vCPUs (AMD EPYC).", "r²SCAN single point with band energies, 5 runs (8 atoms, 5×5×5 k-mesh): from 15 s (bands at 207 k-points) to 22 s (bands at 320 k-points) on 16 vCPUs (AMD EPYC), summing to 83 s.", "BoltzTraP2, band interpolation and Boltzmann transport (8 atoms, 4 bands, 723 irreducible k-points): 23 s on 4 vCPUs (AMD EPYC).", "Together these used 25 vCPU-minutes."]}}